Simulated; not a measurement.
{"material": "Pnma Sr₃GeO(010) on P2₁ HfZrO₄(001) [ferroelectric hafnia (100)]", "family": "junctions of semiconductors and insulators", "design": {"substrate": "HfZrO4 P2_1", "film": "Sr3GeO", "fit": 1}, "method": "One abrupt interface between two stoichiometric slabs in vacuum, at 0 K, with the film strained to the substrate. Indices are on the axes of each space group's standard setting. Each crystal was relaxed beforehand in r²SCAN+rVV10 in VASP. The learned potential PET-MAD ranked its faces and endings, and with D3 chose the arrangement, and but for magnetic metals and some other magnets set the film's thinning and inner displacements and each slab's far face, which DFT holds as they are. r²SCAN+rVV10 in our DFT code (PAW, 480 eV, dipole correction) relaxed up to 6 Å on each side of the interface, and the same atoms of each slab alone, for up to three pairs of endings. The values are those of the pair with the highest work of separation less the cost of its two cuts, which is the potential's less what the bare slabs gain in DFT. Band edges are those of the unstrained bulk crystals in HSE06, plus any spin–orbit shift from r²SCAN in VASP, lined up by the atoms' potentials in each slab's middle, and followed to the interface along any field there.", "check_against_measurements": {"summary": "The valence offsets were compared with published measurements on 103 pairs, whatever face was measured, and the conduction offsets on 40, many of them derived from measured gaps. They were 0.91 and 0.93 eV off (root mean square). Half of the valence offsets were within 0.38 eV, but 19 missed by over 1 eV, and the worst by 3.9 eV. Sorted afterwards, those with a face that is said to be made neutral by a partly filled plane, or with a warning of a field, did no better than predicting no change, and those with a gap of over 6 eV were about 1.2 eV off. The work and the dipole are unchecked. About a fifth of the library was added after this comparison: most of its magnets, ordered alloys and semimetals, every crystal of over 24 atoms, and those with Pr, Nd or a noble gas.", "properties": {"valence offset": {"bar": "missed, with a mean error in a change of 0.92 eV, against a bar of 0.35 and 1.76 for predicting no change", "least_change_taken_as_resolved": "0.95 eV"}, "conduction offset": {"bar": "missed, with a mean error in a change of 0.70 eV, against a bar of 0.35 and 1.42 for predicting no change", "least_change_taken_as_resolved": "0.95 eV"}}}, "warnings": ["Under this face, HfZrO₄'s ordered cell has planes with unlike shares of Hf and Zr, where a random alloy's are alike. So its bare levels and the values belong to this ordering and ending, and needn't be the alloy's.", "HfZrO₄ is a small ordered cell, which stands for a crystal whose mixed atoms are usually disordered. Its gap and band edges may differ from a random one's by a few tenths of an eV.", "Nothing tests how far the two crystals would react in time, or whether this interface could be grown. Other faces, endings or oxygen contents can give very different values."], "caution": "Some of these results are doubtful; see the notes after them.", "substrate": {"formula": "HfZrO4", "space_group": "P2_1", "lattice_lengths_A": [5.039, 5.06, 5.247], "face": "(001)", "cells_in_the_ending": 1, "outer_planes_before_relaxing": "O, O at 0.5 Å, Zr at 1.1 Å, Zr at 1.4 Å (the cut goes through a plane of O₂, and leaves it partly filled, with O)", "on_the_relaxed_bare_face": "each element's outermost atom lies at a depth of 0.0 Å for O, 0.9 Å for Zr and 3.5 Å for Hf", "hse06_gap_eV": 5.72, "r2scan_rvv10_gap_without_spin_orbit_coupling_eV": 4.6, "spin_orbit_coupling_included": true, "bare_ionisation_energy_eV": 8.52, "bare_electron_affinity_eV": 2.8}, "film": {"formula": "Sr3GeO", "space_group": "Pnma", "lattice_lengths_A": [7.117, 10.069, 7.128], "face": "(010)", "cells_in_the_ending": 1, "outer_planes_before_relaxing": "Sr₂O, Sr₂Ge₂ at 2.5 Å (the cut goes through a plane of Sr₄O₂, and leaves it partly filled, with Sr₂O)", "on_the_relaxed_bare_face": "each element's outermost atom lies at a depth of 0.0 Å for O, 0.2 Å for Sr and 2.3 Å for Ge", "note": "The lattice lengths are the unstrained crystal's, and the bare levels the strained film's.", "hse06_gap_eV": 0.66, "r2scan_rvv10_gap_without_spin_orbit_coupling_eV": 0.51, "spin_orbit_coupling_included": true, "bare_ionisation_energy_eV": 2.2, "bare_electron_affinity_eV": 1.54}, "fit": "1 cell of Sr₃GeO(010) on 2 of HfZrO₄(001), with [100] along [110], in 51.0 Å² and 146 atoms; the film is strained by +0.5% and +0.1% in the plane and +0.0% along its normal", "values": {"valence_offset_eV": 5.26, "conduction_offset_eV": 0.19, "work_of_separation_J_per_m2": 1.63, "shortest_distance_across_A": 1.92, "interface_dipole_eV": -1.06, "alignment": "staggered (type II), with the lower conduction edge in HfZrO₄ and the higher valence edge in Sr₃GeO"}, "standard_errors": {"valence_offset_eV": 0.2, "conduction_offset_eV": 0.2, "interface_dipole_eV": 0.2}, "definitions": {"valence_offset_eV": "The film's valence edge less the substrate's.", "conduction_offset_eV": "The film's conduction edge less the substrate's.", "work_of_separation_J_per_m2": "The energy to part the interface into two relaxed slabs, with the film still strained.", "shortest_distance_across_A": "The shortest distance between an atom of the substrate and one of the film.", "interface_dipole_eV": "How far joining raises the film's levels against the substrate's, from where a common vacuum level puts them.", "standard_errors": "Rough allowances for tied endings, a field in a slab, charge in r²SCAN's bands or a semimetal's gap on the k-mesh. They aren't statistical, and leave out the method's own error."}, "search": ["the learned potential PET-MAD, with D3's dispersion, relaxed 64 placings of 2 pairs of endings, and has a work of separation of 1.87 J/m² for this one", "HfZrO₄ ends, before relaxing and in one cell of its face, in O, O at 0.5 Å, Zr at 1.1 Å, Zr at 1.4 Å (the cut goes through a plane of O₂, and leaves it partly filled, with O)", "Sr₃GeO ends, before relaxing and in one cell of its face, in Sr₂O, Sr₂Ge₂ at 2.5 Å (the cut goes through a plane of Sr₄O₂, and leaves it partly filled, with Sr₂O)", "HfZrO₄'s indices are on its ordered cell's axes, and its (001) is the (100) face of its parent ferroelectric hafnia"], "other_endings": ["in the same DFT with HfZrO₄ ending in O, O at 0.5 Å, Hf at 1.0 Å, Hf at 1.4 Å (the cut goes through a plane of O₂, and leaves it partly filled, with O), which ranks 0.23 J/m² behind: valence offset +5.27 eV, conduction offset +0.21 eV, dipole −1.27 eV and work of separation 1.41 J/m², with a bare ionisation energy of 8.74 eV for HfZrO₄ and O–Hf nearest across (its joined cell's furthest atom, of O, moved 0.77 Å; less sure, for a field in a slab, charge in r²SCAN's own bands and states deep in a bare slab's gap)"], "bonding": "shortest distance across 1.92 Å (O–Zr, the film's atom first); contacts within 1.17 times their covalent radii and 0.7 Å of both atoms' shortest: O–Zr 2.0 per nm² at 1.92 Å, Sr–O 9.8 per nm² at 2.44–2.72 Å", "structure": {"cell_A": [[5.039, 5.06, 0.0], [-5.039, 5.06, 0.0], [0.0, 0.0, 60.48]], "symbols": "O O Hf Hf O O O O Zr Zr O O O O Hf Hf O O O O Zr Zr O O O O Hf Hf O O O O Zr Zr O O O O Hf Hf O O O O Zr Zr O O O O Hf Hf O O O O Zr Zr O O O O Hf Hf O O O O Zr Zr O O O O Hf Hf O O O O Zr Zr O O O O Hf Hf O O O O Zr Zr O O O Sr Sr Sr Sr Ge Ge Sr Sr O O Sr Sr Sr Sr Ge Ge Sr Sr O O Sr Sr Sr Sr Ge Ge Sr Sr O O Sr Sr Sr Sr Ge Ge Sr Sr O O Sr Sr Sr Sr Ge Ge Sr Sr O", "substrate_atoms": 96, "positions_from_the_learned_potential_A": [[0.01, 6.28, 6.86], [2.49, 3.9, 7.05], [1.21, 2.5, 7.78], [3.81, 5.09, 7.97], [-2.33, 6.63, 8.65], [0.1, 3.77, 8.89], [0.1, 1.25, 9.44], [2.78, 4.21, 9.78], [-1.21, 7.57, 10.4], [1.19, 5.07, 10.69], [-2.87, 6.83, 11.28], [-0.18, 8.85, 11.71], [-0.2, 6.32, 12.01], [2.17, 4.34, 12.49], [1.16, 2.52, 13.02], [3.87, 5.05, 13.35], [-2.18, 6.87, 13.87], [0.2, 3.78, 14.4], [0.19, 1.25, 14.57], [2.89, 4.36, 15.11], [-1.18, 7.57, 15.64], [1.18, 5.04, 15.97], [-2.9, 6.89, 16.5], [-0.2, 8.84, 17.04], [-0.21, 6.31, 17.21], [2.17, 4.34, 17.74], [1.16, 2.52, 18.26], [3.87, 5.05, 18.6], [-2.18, 6.87, 19.12], [0.2, 3.78, 19.64], [0.19, 1.25, 19.81], [2.9, 4.36, 20.36], [-1.18, 7.57, 20.89], [1.18, 5.04, 21.22], [-2.9, 6.89, 21.75], [-0.18, 8.85, 22.35], [-0.22, 6.32, 22.45], [2.23, 4.31, 23.04], [1.18, 2.53, 23.49], [3.87, 5.07, 23.92], [-2.29, 6.7, 24.45], [0.23, 3.81, 24.83], [0.14, 1.31, 25.22], [2.9, 4.25, 25.76], [-1.23, 7.49, 26.05], [1.19, 5.21, 26.37], [-2.72, 6.73, 27.16], [0.0, 6.64, 27.46], [0.01, 1.22, 6.86], [-2.55, 3.9, 7.05], [1.21, 7.56, 7.78], [-1.23, 5.09, 7.97], [2.71, 6.63, 8.65], [0.1, 8.83, 8.89], [0.1, 6.31, 9.44], [-2.26, 4.21, 9.78], [-1.21, 2.51, 10.4], [-3.85, 5.07, 10.69], [2.17, 6.83, 11.28], [-0.18, 3.79, 11.71], [-0.2, 1.26, 12.01], [-2.87, 4.34, 12.49], [1.16, 7.58, 13.02], [-1.17, 5.05, 13.35], [2.86, 6.87, 13.87], [0.2, 8.84, 14.4], [0.19, 6.31, 14.57], [-2.15, 4.36, 15.11], [-1.18, 2.51, 15.64], [-3.86, 5.04, 15.97], [2.14, 6.89, 16.5], [-0.2, 3.78, 17.04], [-0.21, 1.25, 17.21], [-2.87, 4.34, 17.74], [1.16, 7.58, 18.26], [-1.17, 5.05, 18.6], [2.86, 6.87, 19.12], [0.2, 8.84, 19.64], [0.19, 6.31, 19.81], [-2.14, 4.36, 20.36], [-1.18, 2.51, 20.89], [-3.86, 5.04, 21.22], [2.14, 6.89, 21.75], [-0.16, 3.78, 22.28], [-0.21, 1.25, 22.55], [-2.83, 4.29, 23.01], [1.18, 7.59, 23.48], [-1.12, 5.01, 23.77], [2.79, 6.8, 24.5], [0.22, 8.85, 25.01], [0.18, 6.31, 24.95], [-2.09, 4.32, 25.67], [-1.09, 2.64, 26.21], [-3.71, 5.17, 26.38], [2.73, 6.53, 27.27], [0.06, 3.89, 27.45], [-3.71, 4.57, 53.62], [1.26, 7.46, 53.38], [-1.62, 5.15, 53.44], [1.39, 4.25, 51.32], [-4.63, 5.24, 51.6], [-1.43, 2.61, 51.32], [-1.24, 7.39, 51.27], [-1.52, 5.07, 49.18], [1.32, 7.34, 49.2], [1.09, 4.74, 48.86], [-4.03, 4.81, 48.79], [3.58, 4.47, 48.5], [0.74, 2.22, 48.5], [0.79, 5.09, 46.31], [-3.69, 4.5, 46.31], [-1.55, 2.12, 46.31], [-1.59, 7.22, 46.31], [0.79, 2.23, 44.09], [3.55, 4.51, 44.08], [-4.01, 4.76, 43.79], [1.03, 4.77, 43.79], [1.28, 7.3, 43.49], [-1.49, 5.02, 43.5], [1.28, 4.45, 41.27], [-4.32, 5.03, 41.27], [-1.42, 2.35, 41.27], [-1.39, 7.37, 41.27], [-1.49, 5.02, 39.05], [1.28, 7.3, 39.05], [1.03, 4.77, 38.75], [-4.01, 4.76, 38.75], [3.55, 4.51, 38.46], [0.79, 2.23, 38.46], [0.79, 5.09, 36.24], [-3.69, 4.5, 36.24], [-1.55, 2.12, 36.24], [-1.59, 7.22, 36.24], [0.72, 2.21, 34.0], [3.58, 4.5, 33.96], [-4.02, 4.8, 33.83], [1.07, 4.74, 33.66], [1.27, 7.35, 33.34], [-1.56, 5.09, 33.31], [1.32, 4.17, 31.18], [-4.78, 5.22, 30.58], [-1.39, 2.55, 31.38], [-1.22, 7.46, 31.29], [-1.52, 5.42, 28.9], [1.52, 7.42, 29.16], [-3.93, 4.53, 28.23]], "relaxed_positions_A": [[0.01, 6.28, 6.86], [2.49, 3.9, 7.05], [1.21, 2.5, 7.78], [3.81, 5.09, 7.97], [-2.33, 6.63, 8.65], [0.1, 3.77, 8.89], [0.1, 1.25, 9.44], [2.78, 4.21, 9.78], [-1.21, 7.57, 10.4], [1.19, 5.07, 10.69], [-2.87, 6.83, 11.28], [-0.18, 8.85, 11.71], [-0.2, 6.32, 12.01], [2.17, 4.34, 12.49], [1.16, 2.52, 13.02], [3.87, 5.05, 13.35], [-2.18, 6.87, 13.87], [0.2, 3.78, 14.4], [0.19, 1.25, 14.57], [2.89, 4.36, 15.11], [-1.18, 7.57, 15.64], [1.18, 5.04, 15.97], [-2.9, 6.89, 16.5], [-0.2, 8.84, 17.04], [-0.21, 6.31, 17.21], [2.17, 4.34, 17.74], [1.16, 2.52, 18.26], [3.87, 5.05, 18.6], [-2.18, 6.87, 19.12], [0.2, 3.78, 19.64], [0.19, 1.25, 19.81], [2.9, 4.36, 20.36], [-1.18, 7.57, 20.89], [1.18, 5.04, 21.22], [-2.9, 6.89, 21.75], [-0.19, 8.85, 22.3], [-0.22, 6.31, 22.43], [2.2, 4.33, 23.01], [1.16, 2.52, 23.51], [3.84, 5.08, 23.94], [-2.26, 6.75, 24.39], [0.21, 3.81, 24.8], [0.13, 1.3, 25.22], [2.91, 4.28, 25.73], [-1.24, 7.5, 26.08], [1.19, 5.25, 26.4], [-2.76, 6.73, 27.09], [-0.02, 6.65, 27.45], [0.01, 1.22, 6.86], [-2.55, 3.9, 7.05], [1.21, 7.56, 7.78], [-1.23, 5.09, 7.97], [2.71, 6.63, 8.65], [0.1, 8.83, 8.89], [0.1, 6.31, 9.44], [-2.26, 4.21, 9.78], [-1.21, 2.51, 10.4], [-3.85, 5.07, 10.69], [2.17, 6.83, 11.28], [-0.18, 3.79, 11.71], [-0.2, 1.26, 12.01], [-2.87, 4.34, 12.49], [1.16, 7.58, 13.02], [-1.17, 5.05, 13.35], [2.86, 6.87, 13.87], [0.2, 8.84, 14.4], [0.19, 6.31, 14.57], [-2.15, 4.36, 15.11], [-1.18, 2.51, 15.64], [-3.86, 5.04, 15.97], [2.14, 6.89, 16.5], [-0.2, 3.78, 17.04], [-0.21, 1.25, 17.21], [-2.87, 4.34, 17.74], [1.16, 7.58, 18.26], [-1.17, 5.05, 18.6], [2.86, 6.87, 19.12], [0.2, 8.84, 19.64], [0.19, 6.31, 19.81], [-2.14, 4.36, 20.36], [-1.18, 2.51, 20.89], [-3.86, 5.04, 21.22], [2.14, 6.89, 21.75], [-0.18, 3.78, 22.25], [-0.21, 1.25, 22.53], [-2.85, 4.31, 22.98], [1.16, 7.59, 23.5], [-1.14, 5.01, 23.78], [2.79, 6.83, 24.45], [0.22, 8.85, 24.95], [0.17, 6.3, 24.94], [-2.09, 4.32, 25.64], [-1.07, 2.67, 26.26], [-3.73, 5.12, 26.42], [2.68, 6.57, 27.22], [0.08, 3.91, 27.43], [-3.74, 4.62, 53.58], [1.23, 7.51, 53.33], [-1.66, 5.21, 53.39], [1.35, 4.3, 51.28], [-4.67, 5.3, 51.55], [-1.46, 2.67, 51.27], [-1.28, 7.44, 51.23], [-1.55, 5.13, 49.13], [1.28, 7.39, 49.15], [1.05, 4.79, 48.82], [-4.07, 4.87, 48.74], [3.54, 4.53, 48.46], [0.7, 2.28, 48.46], [0.75, 5.14, 46.26], [-3.73, 4.56, 46.26], [-1.59, 2.17, 46.26], [-1.63, 7.27, 46.26], [0.75, 2.29, 44.04], [3.52, 4.57, 44.04], [-4.04, 4.82, 43.74], [0.99, 4.82, 43.74], [1.24, 7.35, 43.45], [-1.53, 5.07, 43.45], [1.24, 4.5, 41.23], [-4.36, 5.08, 41.23], [-1.46, 2.4, 41.23], [-1.43, 7.42, 41.23], [-1.53, 5.07, 39.0], [1.24, 7.35, 39.01], [1.0, 4.82, 38.71], [-4.05, 4.82, 38.71], [3.52, 4.56, 38.42], [0.75, 2.28, 38.41], [0.75, 5.14, 36.19], [-3.73, 4.56, 36.19], [-1.59, 2.17, 36.19], [-1.63, 7.27, 36.19], [0.73, 2.28, 34.04], [3.54, 4.57, 34.01], [-4.07, 4.86, 33.66], [1.05, 4.78, 33.65], [1.24, 7.36, 33.36], [-1.55, 5.08, 33.34], [1.33, 4.23, 31.21], [-4.61, 5.22, 30.99], [-1.4, 2.57, 31.35], [-1.24, 7.44, 31.27], [-1.57, 5.43, 28.96], [1.47, 7.41, 29.23], [-3.86, 4.5, 28.24]], "largest_force_eV_per_A": 0.017}, "notes_on_the_results": {"warnings": ["HfZrO₄'s bare levels, and so the dipole, are those of its partly filled plane, and may be far from a real surface's. So may the line-up, where the crystals hardly bond.", "Alone, the slab of Sr₃GeO has states deep in its gap, as a face that isn't fully reconstructed does. Its bare levels, the dipole and the work may therefore be far from a real surface's, and so may the line-up where the crystals hardly bond.", "In r²SCAN's narrower gaps the two crystals' bands overlap, so charge that passes between them may make the offsets too small.", "The joined cell has rearranged, moving an atom of O in HfZrO₄ by 2.2 Å, and another search could end elsewhere."]}, "run_times": ["structure search with the learned potential PET-MAD and D3 (146 atoms): 598 s on 16 vCPUs (AMD EPYC).", "r²SCAN+rVV10 potentials and edges of a bulk crystal in our DFT code, 2 runs (12 to 20 atoms): 9 s each on 16 vCPUs (AMD EPYC).", "HSE06 band edges of a bulk crystal in our DFT code (12 atoms): 15 s on 16 vCPUs (Intel Xeon).", "HSE06 band edges of a bulk crystal in our DFT code (20 atoms): 9 s on 60 vCPUs (AMD EPYC).", "r²SCAN+rVV10 relaxation of a slab in our DFT code, 5 runs (50 to 146 atoms): 55 to 1,159 s each on 16 vCPUs (Intel Xeon).", "r²SCAN+rVV10 single point of a slab in our DFT code, 5 runs (50 to 146 atoms): 109 to 484 s each on 16 vCPUs (Intel Xeon)."]}